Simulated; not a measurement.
{"series": "Paramagnetic pairs with Zr on a site of Y in bixbyite Y₂O₃, at the charge 0", "what_changes": "its partner (a small v is a vacancy)", "about": "These values are gathered from the members' own records, and the series may have further members that aren't given here. A pair of members is compared in the methods that have both. The methods disagree on it if two put it in opposite orders, each by more than any stated margin, and it's otherwise too close to tell if one is within that margin. Signs are counted likewise. A percentage is null where the mean size is within the margin. Agreement between methods doesn't show that they're right.", "quantities": [{"quantity": "the principal hyperfine coupling of ¹⁷O, for the shell and along the axis where it's largest in HSE06, in MHz", "methods_and_checks": ["These are calculated by DFT in VASP, in HSE06, a dielectric-dependent PBE0, r²SCAN and PBEsol, all at HSE06's static structure, with no spin–orbit coupling. Even in the hybrids, a small isotropic part can be off by tens of per cent or more for that reason, as each record's tests on radicals show. Each cell has one k-point. For the same spin density a coupling goes as 1/S. Against measured couplings, HSE06's median error in size was 7% for nuclei other than transition-metal guests' own, which passed our check, and 39% for those, which missed it: d³ and d⁵ ions were too small, and the d⁷ and d⁸ ions of Co, Ni and Cu too large."], "members": [{"member": "Al_Y, S = 1/2", "note": "on site 1 of Y's 2 kinds (6 O at a mean 2.28 Å in the crystal) and site 2 of Y's 2 kinds (6 O at a mean 2.28 Å in the crystal); a small coupling of Zr is rough", "HSE06": -24.9, "DD-PBE0": -25.3, "r²SCAN": -27.1, "PBEsol": -24.5}, {"member": "O_i, S = 1/2", "note": "on site 2 of Y's 2 kinds (6 O at a mean 2.28 Å in the crystal); a small coupling of Zr is rough; never the lowest charge", "HSE06": -244.0, "DD-PBE0": -247.0, "r²SCAN": -265.0, "PBEsol": -192.0}, {"member": "v_O, S = 1/2", "note": "on site 2 of Y's 2 kinds (6 O at a mean 2.28 Å in the crystal); a small coupling of Zr is rough", "HSE06": -12.9, "DD-PBE0": -13.5, "r²SCAN": -14.8, "PBEsol": -9.28}], "agreement": {"margin": 1.0, "all methods": {"on_each_member's_sign": {"agree": 3, "disagree": 0}, "on_each_pair's_order": {"agree": 3, "disagree": 0}}, "DD-PBE0 against HSE06": {"on_each_member's_sign": {"agree": 3, "disagree": 0}, "on_each_pair's_order": {"agree": 3, "disagree": 0}, "mean_difference": -1.33, "mean_absolute_difference_as_percent_of_the_mean_size": 1.4, "mean_absolute_difference_in_changes_between_members_as_percent_of_their_mean_size": 1.1}, "r²SCAN against HSE06": {"on_each_member's_sign": {"agree": 3, "disagree": 0}, "on_each_pair's_order": {"agree": 3, "disagree": 0}, "mean_difference": -8.37, "mean_absolute_difference_as_percent_of_the_mean_size": 8.9, "mean_absolute_difference_in_changes_between_members_as_percent_of_their_mean_size": 8.3}, "PBEsol against HSE06": {"on_each_member's_sign": {"agree": 3, "disagree": 0}, "on_each_pair's_order": {"agree": 3, "disagree": 0}, "mean_difference": 18.7, "mean_absolute_difference_as_percent_of_the_mean_size": 19.9, "mean_absolute_difference_in_changes_between_members_as_percent_of_their_mean_size": 22.3}}}, {"quantity": "the principal hyperfine coupling of ⁸⁹Y, for the shell and along the axis where it's largest in HSE06, in MHz", "methods_and_checks": ["These are calculated by DFT in VASP, in HSE06, a dielectric-dependent PBE0, r²SCAN and PBEsol, all at HSE06's static structure, with no spin–orbit coupling. Even in the hybrids, a small isotropic part can be off by tens of per cent or more for that reason, as each record's tests on radicals show. Each cell has one k-point. For the same spin density a coupling goes as 1/S. Against measured couplings, HSE06's median error in size was 7% for nuclei other than transition-metal guests' own, which passed our check, and 39% for those, which missed it: d³ and d⁵ ions were too small, and the d⁷ and d⁸ ions of Co, Ni and Cu too large."], "members": [{"member": "Al_Y, S = 1/2", "note": "on site 1 of Y's 2 kinds (6 O at a mean 2.28 Å in the crystal) and site 2 of Y's 2 kinds (6 O at a mean 2.28 Å in the crystal); a small coupling of Zr is rough", "HSE06": -58.7, "DD-PBE0": -59.2, "r²SCAN": -57.2, "PBEsol": -56.5}, {"member": "O_i, S = 1/2", "note": "on site 2 of Y's 2 kinds (6 O at a mean 2.28 Å in the crystal); a small coupling of Zr is rough; never the lowest charge", "HSE06": 8.77, "DD-PBE0": 8.97, "r²SCAN": 6.73, "PBEsol": 5.1}, {"member": "v_O, S = 1/2", "note": "on site 2 of Y's 2 kinds (6 O at a mean 2.28 Å in the crystal); a small coupling of Zr is rough", "HSE06": -69.6, "DD-PBE0": -69.2, "r²SCAN": -79.7, "PBEsol": -62.3}], "agreement": {"margin": 1.0, "all methods": {"on_each_member's_sign": {"agree": 3, "disagree": 0}, "on_each_pair's_order": {"agree": 3, "disagree": 0}}, "DD-PBE0 against HSE06": {"on_each_member's_sign": {"agree": 3, "disagree": 0}, "on_each_pair's_order": {"agree": 3, "disagree": 0}, "mean_difference": 0.0333, "mean_absolute_difference_as_percent_of_the_mean_size": 0.8, "mean_absolute_difference_in_changes_between_members_as_percent_of_their_mean_size": 1.1}, "r²SCAN against HSE06": {"on_each_member's_sign": {"agree": 3, "disagree": 0}, "on_each_pair's_order": {"agree": 3, "disagree": 0}, "mean_difference": -3.55, "mean_absolute_difference_as_percent_of_the_mean_size": 10.0, "mean_absolute_difference_in_changes_between_members_as_percent_of_their_mean_size": 14.8}, "PBEsol against HSE06": {"on_each_member's_sign": {"agree": 3, "disagree": 0}, "on_each_pair's_order": {"agree": 3, "disagree": 0}, "mean_difference": 1.94, "mean_absolute_difference_as_percent_of_the_mean_size": 9.6, "mean_absolute_difference_in_changes_between_members_as_percent_of_their_mean_size": 14.0}}}]}